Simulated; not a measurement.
{"capacitor": "A film of tetragonal (P4₂/nmc) HfO₂ (100), 8 cation planes thick, at the polar bulk's lattice, between W(110) electrodes", "model": "It's a periodic stack at 0 K, which starts as one domain with abrupt, coherent interfaces, though the search may move their outermost anions. One slab of the electrode joins the film's top to the next image's bottom, which shorts the capacitor. The cell's area is 78.5 Å², each plane has 6 of the film's cations, and the electrodes are strained onto it. Below, the bulk is a crystal that is held at the film's lattice in the plane, and relaxed across it. Unless a change is named, the film starts stoichiometric, with each face ending in half of a plane of O, one for each outermost cation. The face's indices are those of the fluorite's cube, and the fourfold axis lies in the plane, along the polar bulk's long axis. Polarisation is counted from the cubic fluorite's, with every O kept between its two planes of cations.", "method": "Plane-wave PAW DFT in VASP 6.6.1 at 520 eV, with 2 irreducible k-points, Gaussian smearing of 0.15 eV and no spin. For each face the learned potential PET-MAD proposed structures, from a basin-hopping search of the registry and the outermost atoms' places, at one orientation of the electrode. Where it found several low ones, they were ranked by three DFT steps each, in a film of 6 cation planes whose middle was held as in the bulk. The whole stack's atoms and its third cell vector were then relaxed in r²SCAN+rVV10, with PET-MAD proposing the steps. Every other method is a single point on that structure. A barrier is the distance from the Fermi level to the film's band edge, extrapolated to its outermost cations along the straight line of the electrostatic potential at its middle's atoms, whose slope is the field. In a polar (001) fluorite that line is fitted with a tail from each face, which falls to 31% a plane, so its field is the one that the middle would have without the faces' distortions. r²SCAN+rVV10's edges are those of a crystal that repeats the film's middle, on a Γ-centred mesh and without spin–orbit coupling. Each other method's edges are those, moved by its difference from r²SCAN+rVV10 in the bulk. r²SCAN+rVV10, PBEsol, LDA and RPBE, whose gaps are too small, are each self-consistent in the whole stack, as is TASK, whose gap is wider. The values with HSE06's edges keep r²SCAN+rVV10's potential and Fermi level in the stack. The polarisation is the Berry phase of the crystal that repeats the middle, and the displacement field adds the electrons' response to the film's field, by PBEsol's optical permittivity. A layer's offset is null where it lacks a fifth or more of the bulk's anions. A contact is a pair within 1.2 times the sum of its covalent radii, and isn't a bond where anions lie between two metals.", "known_errors": "These ideal interfaces miss our marks against measured ones, which are rough, oxidised and full of defects. Our 52 barriers with HSE06's edges are a mean of 0.6 eV (28%) off, counting three that we couldn't calculate as wholly wrong, and their changes between electrodes 0.47 eV (94%), with 71% of signs right. In GaN the Fermi level always came out too near the valence band, by up to 1.2 eV. In our own tests, HSE06 in the whole stack differed from its edges alone by a mean of 0.15 eV, and by up to 0.7 (25%). An electrode twice as thick moved two stacks' barriers by up to 0.07 eV (3%), and Quantum ESPRESSO matched VASP's PBEsol barriers to a mean of 0.01 eV (under 1%). These energies have no measured values to be checked against. Faces of nearly the same energy can have very different barriers, and the search can miss a lower one. Between HfO₂, Hf₀.₅Zr₀.₅O₂ and ZrO₂ on one electrode, beyond the usual shift between those films, 30% of the barriers differed by over 0.25 eV (14% of their mean), and the worst by 2.5 eV, which can reverse the change on switching. So such a difference may come from the face that was found, and not from the film or electrode.", "numerical_checks": "The relaxation took 12 DFT points, and left a largest force of 0.023 eV/Å. A single point with spin ended with no moment over 0.05 µB. A finer k-mesh moves PBEsol's barriers by up to 0.003 eV (0.1% of its gap), and the voltage across the film from 0.013 to 0.016 V.", "the_film's_bulk": {"lattice": "held at the film's in the plane", "atoms_in_its_cell": 12, "that_cell's_r²SCAN+rVV10_edges_A": [5.221, 5.012, 5.038], "angles_deg": [90.0, 90.0, 90.0], "gaps_eV": {"r²SCAN+rVV10": 5.2, "PBEsol": 4.57, "LDA": 4.48, "RPBE": 4.8, "TASK": 6.04, "HSE06": 6.28}, "the_polar_phase's_r²SCAN+rVV10_polarisation_across_the_film_uC_per_cm2": 54.8, "its_PBEsol_optical_permittivity": 5.0}, "the_electrodes": {"crystal": "bcc W", "face": "W(110)", "r²SCAN+rVV10_bulk_a_b_c_A": [3.153, 3.153, 3.153], "principal_strains_to_fit_the_film_percent": [1.7, -0.1], "atomic_planes": 5, "atoms_in_its_first_plane": {"W": 11}}, "against_the_polar_film": {"about": "Both capacitors have the same atoms and the polar bulk's lattice in the plane, and each has its own lowest interfaces.", "this_film": "It stays tetragonal.", "the_polar_film": "It stays polar, with 107% of the bulk's polarisation across its middle.", "energy_over_the_polar_capacitor_meV_per_formula_unit": {"r²SCAN+rVV10": 87.0, "PBEsol": 79.0, "LDA": 72.0, "RPBE": 96.0, "the_methods_agree_in_sign": "yes", "PBEsol_on_a_finer_k-mesh": 80.0}, "the_same_for_the_bulk_crystals_in_that_plane_meV_per_formula_unit": {"r²SCAN+rVV10": 90.0, "PBEsol": 83.0, "LDA": 81.0, "RPBE": 84.0}, "what_the_two_interfaces_and_the_field_add_to_that_difference_J_per_m2": {"r²SCAN+rVV10": -0.03, "PBEsol": -0.03, "LDA": -0.09, "RPBE": 0.12}}, "the_film": {"outcome": "It stays tetragonal.", "between_the_outermost_cation_planes_A": 17.52, "barriers_at_the_bottom_and_top_eV": {"HSE06's edges on r²SCAN+rVV10's line-up": {"for_electrons": [1.79, 1.8], "for_holes": [4.43, 4.42]}, "r²SCAN+rVV10": {"for_electrons": [1.42, 1.43], "for_holes": [3.73, 3.72]}, "PBEsol": {"for_electrons": [1.14, 1.15], "for_holes": [3.38, 3.37]}, "LDA": {"for_electrons": [1.05, 1.06], "for_holes": [3.38, 3.36]}, "RPBE": {"for_electrons": [1.3, 1.31], "for_holes": [3.45, 3.43]}, "TASK": {"for_electrons": [1.81, 1.81], "for_holes": [4.17, 4.17]}, "PBEsol_on_a_finer_k-mesh": {"for_electrons": [1.14, 1.15], "for_holes": [3.38, 3.36]}}, "upward_field_in_the_film_MV_per_cm": {"r²SCAN+rVV10": 0.1, "PBEsol": 0.1, "LDA": 0.1, "RPBE": 0.1, "TASK": 0.0}, "r²SCAN+rVV10_in_the_middle": {"upward_polarisation_of_its_structure_at_no_field_uC_per_cm2": -0.1, "upward_displacement_field_uC_per_cm2": 0.0, "strain_across_the_film_percent": 0.1}, "r²SCAN+rVV10_cation_planes_from_the_bottom": {"height_A": [0.0, 2.42, 4.98, 7.5, 10.02, 12.53, 15.1, 17.52], "cations'_offset_above_their_layer's_anions_A": [null, -0.02, 0.0, 0.0, 0.0, 0.0, 0.03, null], "that_offset_in_the_bulk_A": [0.0, 0.0, 0.0, 0.0, 0.0, 0.0, 0.0, 0.0], "states_at_the_Fermi_level_per_eV_and_cation": [0.18, 0.013, 0.00078, 6.7e-05, 6.4e-05, 0.00081, 0.013, 0.17], "cations'_mean_Bader_charge_e": [2.36, 2.65, 2.66, 2.66, 2.66, 2.66, 2.65, 2.36]}, "r²SCAN+rVV10_interfaces": {"bottom": {"outermost_cations_to_the_electrode's_first_plane_A": 2.67, "that_plane's_buckling_A": 0.23, "outermost_non-metals'_heights_beyond_those_cations_A": {"O": [0.96, 0.97, 0.98, 1.04, 1.07, 1.18]}, "contacts_from_the_film_to_the_electrode": [{"pair": "O–W", "per_nm2": 16.6, "shortest_and_mean_A": [2.09, 2.17]}, {"pair": "Hf–W", "per_nm2": 30.6, "shortest_and_mean_A": [2.88, 3.36]}], "Bader_charge_of_the_electrode's_nearer_half_e_per_nm2": 1.94, "outermost_non-metals'_mean_Bader_charges_e": {"O": -1.27}, "search": "PET-MAD relaxed 192 structures, and DFT tried 4. In J/m² over the chosen one they had 0.00, 0.02, 0.10, 0.06 in r²SCAN+rVV10, roughly, and 0.00, 0.04, 0.06, 0.07 on PET-MAD."}, "top": {"outermost_cations_to_the_electrode's_first_plane_A": 2.66, "that_plane's_buckling_A": 0.26, "outermost_non-metals'_heights_beyond_those_cations_A": {"O": [0.97, 0.98, 1.0, 1.04, 1.07, 1.17]}, "contacts_from_the_film_to_the_electrode": [{"pair": "O–W", "per_nm2": 16.6, "shortest_and_mean_A": [2.08, 2.17]}, {"pair": "Hf–W", "per_nm2": 30.6, "shortest_and_mean_A": [2.87, 3.36]}], "Bader_charge_of_the_electrode's_nearer_half_e_per_nm2": 1.97, "outermost_non-metals'_mean_Bader_charges_e": {"O": -1.27}, "search": "PET-MAD relaxed 192 structures, and DFT tried 4. In J/m² over the chosen one they had 0.00, 0.03, 0.08, 0.15 in r²SCAN+rVV10, roughly, and 0.00, 0.03, 0.05, 0.12 on PET-MAD."}}, "r²SCAN+rVV10_structure": {"formula": "O96Hf48W55", "cell_A": [[5.221, 0.0, 0.0], [0.0, 15.035, 0.0], [-2.159, 2.277, 31.668]], "only_these_atoms_are_printed": "those from 0.7 Å inside the outermost cations' planes to 3.7 Å outside", "atoms_x_y_z_A": "W 0.70 14.67 -2.81; W 3.42 13.23 -2.79; W 3.86 10.67 -2.71; W 4.63 5.29 -2.71; W 2.33 3.86 -2.66; W 1.77 6.54 -2.66; W 4.27 7.86 -2.62; W 0.96 11.92 -2.60; W 0.18 2.25 -2.60; W 1.48 9.20 -2.59; W 3.07 0.87 -2.57; O 3.38 9.27 -1.18; O 3.72 4.23 -1.07; O 0.71 13.41 -1.04; O 1.11 3.26 -0.98; O 3.24 14.35 -0.97; O 4.26 1.66 -0.96; Hf 2.70 7.56 -0.07; Hf 5.14 10.00 -0.05; Hf 2.45 12.64 -0.02; Hf 5.07 14.98 0.00; Hf 0.20 4.89 0.03; Hf 2.76 2.58 0.11; Hf 0.13 7.61 17.39; Hf 2.78 9.91 17.47; Hf 2.44 4.97 17.54; Hf 5.05 2.62 17.55; Hf 2.50 15.01 17.56; Hf 0.06 12.57 17.58; O 3.69 8.28 18.48; O 1.60 6.68 18.49; O 0.60 4.34 18.51; O 1.08 9.25 18.56; O 3.30 3.39 18.58; O 0.72 14.29 18.69; W 4.06 14.21 20.09; W 1.64 12.87 20.10; W 2.78 7.25 20.11; W 0.43 5.89 20.11; W 3.54 1.90 20.13; W 4.35 11.54 20.15; W 4.92 8.87 20.16; W 2.00 10.29 20.20; W 1.22 0.65 20.21; W 0.78 3.22 20.34; W 3.28 4.66 20.35"}}, "run_times": ["r²SCAN+rVV10 relaxation of the film's bulk crystal in VASP, 2 runs (12 atoms): 265 to 678 s each on 32 vCPUs (AMD EPYC).", "r²SCAN+rVV10, PBEsol, LDA, RPBE, TASK band edges of the film's bulk crystal in VASP, 2 runs (12 atoms): 100 to 105 s each on 32 vCPUs (AMD EPYC).", "HSE06 band edges of the film's bulk crystal in VASP, 2 runs (12 atoms): 1,671 to 2,167 s each on 32 vCPUs (AMD EPYC).", "r²SCAN+rVV10 Berry phases and PBEsol optical permittivity of the film's bulk crystal in VASP (12 atoms): 1,045 s on 32 vCPUs (AMD EPYC).", "r²SCAN+rVV10 relaxation of an electrode's bulk crystal in VASP (2 atoms): 181 s on 16 vCPUs (AMD EPYC).", "search for an interface's structure with the learned potential PET-MAD, 4 runs (127 atoms): 709 to 887 s each on 32 vCPUs (AMD EPYC).", "first relaxation of a capacitor with the learned potential PET-MAD, 16 runs (163 to 199 atoms): 16 to 66 s each on 8 vCPUs (AMD EPYC, Intel Xeon).", "r²SCAN+rVV10 relaxation of a capacitor in VASP, with steps from PET-MAD, 16 runs (163 to 199 atoms): 1,490 to 7,961 s each on 32 vCPUs (AMD EPYC, Intel Xeon).", "r²SCAN+rVV10 single point of a capacitor in VASP, with Bader charges by critic2, 2 runs (199 atoms): 1,097 to 3,774 s each on 32 vCPUs (AMD EPYC).", "PBEsol, LDA, RPBE single points of a capacitor in VASP, 2 runs (199 atoms): 1,199 to 1,888 s each on 32 vCPUs (Intel Xeon).", "PBEsol single point of a capacitor in VASP, 2 runs (199 atoms): 1,031 to 1,862 s each on 32 vCPUs (AMD EPYC, Intel Xeon).", "r²SCAN+rVV10 single point of a capacitor with spin in VASP, 2 runs (199 atoms): 3,774 to 3,817 s each on 32 vCPUs (AMD EPYC, Intel Xeon).", "TASK single point of a capacitor in VASP, 2 runs (199 atoms): 1,234 to 2,315 s each on 32 vCPUs (AMD EPYC).", "r²SCAN+rVV10 band edges and Berry phase of a crystal that repeats the film's middle in VASP, 2 runs (12 atoms): 71 to 78 s each on 32 vCPUs (Intel Xeon)."]}